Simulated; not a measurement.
{"material": "Pnma Fe₃C(010) on R-3c Fe₂O₃(0001)", "family": "metals on semiconductors and insulators", "design": {"substrate": "Fe2O3", "film": "Fe3C", "fit": 1}, "method": "One abrupt interface between two stoichiometric slabs in vacuum, at 0 K, with the film strained to the substrate. Indices are on the axes of each space group's standard setting. Each crystal was relaxed beforehand in r²SCAN+rVV10 in VASP. The learned potential PET-MAD ranked its faces and endings, and with D3 chose the arrangement, and but for magnetic metals and some other magnets set the film's thinning and inner displacements and each slab's far face, which DFT holds as they are. r²SCAN+rVV10 in our DFT code (PAW, 480 eV, dipole correction) relaxed up to 6 Å on each side of the interface, and the same atoms of each slab alone, for up to three pairs of endings. The values are those of the pair with the highest work of separation less the cost of its two cuts, which is the potential's less what the bare slabs gain in DFT. Band edges are those of the unstrained bulk crystals in HSE06, plus any spin–orbit shift from r²SCAN in VASP, lined up by the atoms' potentials in each slab's middle, and followed to the interface along any field there.", "check_against_measurements": {"summary": "The barriers were compared with published measurements on 249 pairs, whatever face was measured and with a pair's two barriers related by its measured gap, and were 0.45 eV off for electrons and 0.53 for holes (root mean square), with the largest misses on wide gaps. Their differences between two substrates under one metal beat predicting none, though for electrons only narrowly without the gaps of over 5 eV, but those between two metals on one substrate didn't: they were 0.44 eV off against 0.38, though 70% of those measured at 0.2 eV or more had the right sign. The works were compared with those of 62 pairs, mostly from liquid drops on ceramics or glass and then raised by 28% (the median by which the solid metals' calculated surface energies exceed their liquids' measured surface tensions), and were 0.76 J/m² too high on average, most of all on nitrides, SiC and diamond, and their differences were worse than predicting none (1.04 against 0.54 J/m²). The dipole is unchecked. Where two metals' barriers were calculated to differ by 0.65 eV or more, the measured difference was typically a third of that, so a ranking of metals is the calculation's, and may not hold in real contacts. The 25 electron barriers that were calculated at 0.6 eV or less, with 1.5 eV or more for holes, were 0.5 eV too low on average. About a fifth of the library was added after this comparison: most of its magnets, ordered alloys and semimetals, every crystal of over 24 atoms, and those with Pr, Nd or a noble gas. Eleven electron barriers with those metals, seven of them Cr's, were then 0.77 eV off, or 0.43 without Cr on BN, which was 2.2 eV too low. Three more were stopped unfinished.", "properties": {"electron barrier": {"bar": "missed, with an error in a change of substrate of 0.63 eV, against a bar of 0.40 and 1.31 for predicting no change", "least_change_taken_as_resolved": "0.65 eV"}, "hole barrier": {"bar": "missed, with an error in a change of substrate of 0.80 eV, against a bar of 0.40 and 1.71 for predicting no change", "least_change_taken_as_resolved": "0.8 eV"}}, "failed": {"a barrier's change between two metals on one substrate": "an error of 0.44 eV, against a bar of 0.40 and 0.38 for predicting no change", "work of separation": "an error in a change of 1.04 J/m², against a bar of 0.45 and 0.54 for predicting no change"}}, "known_limit": "Against measurements of liquid metals on crystals with a gap, this method's works of separation did worse than predicting no change. They are those of ideal, clean faces, and can be many times the measured ones, above all on diamond, SiC and nitrides. Our DFT code often warns that a k-mesh, which is shifted off Γ, lacks the crystal's symmetry. For 107 bulk crystals with that warning, the HSE06 gaps were within 0.1 eV of VASP's. Its effect on the slabs is untested.", "warnings": ["r²SCAN often makes a magnetic metal's moments too large, as it may Fe₃C's.", "HSE06 can miss a magnet's gap by over 1 eV. It makes those of iron(III)'s and chromium(III)'s oxides too wide, and those of manganese(II)'s compounds too narrow.", "Only one relative direction of the two magnets' spins was tried.", "Nothing tests how far the two crystals would react in time, or whether this interface could be grown. Other faces, endings or oxygen contents can give very different values."], "caution": "Some of these results are doubtful; see the notes after them.", "substrate": {"formula": "Fe2O3", "space_group": "R-3c", "lattice_lengths_A": [4.993, 4.993, 13.698], "face": "(0001)", "cells_in_the_ending": 1, "outer_planes_before_relaxing": "Fe, O₃ at 0.8 Å, Fe at 1.7 Å, Fe at 2.3 Å", "on_the_relaxed_bare_face": "each element's outermost atom lies at a depth of 0.0 Å for Fe and 0.3 Å for O", "space_group_note": "The group is that without the spins. The cell was relaxed in a magnetic order of lower symmetry.", "hse06_gap_eV": 3.44, "r2scan_rvv10_gap_without_spin_orbit_coupling_eV": 1.54, "spin_orbit_coupling_included": false, "bare_ionisation_energy_eV": 5.98, "bare_electron_affinity_eV": 2.53}, "film": {"formula": "Fe3C", "space_group": "Pnma", "lattice_lengths_A": [5.168, 6.52, 4.538], "face": "(010)", "cells_in_the_ending": 1, "outer_planes_before_relaxing": "Fe₂, Fe₂ at 0.8 Å, Fe₂C₂ at 2.0 Å", "on_the_relaxed_bare_face": "each element's outermost atom lies at a depth of 0.0 Å for Fe and 2.2 Å for C", "note": "The lattice lengths are the unstrained crystal's, and the bare levels the strained film's.", "bare_work_function_eV": 4.24}, "fit": "2 cells of Fe₃C(010) on 2 of Fe₂O₃(0001), with [100] along [1-210], in 43.2 Å² and 164 atoms; the film is strained by −3.4% and −4.7% in the plane and +4.5% along its normal", "values": {"electron_barrier_eV": 1.1, "hole_barrier_eV": 2.34, "work_of_separation_J_per_m2": 3.3, "shortest_distance_across_A": 1.93, "interface_dipole_eV": 0.61}, "standard_errors": {"work_of_separation_J_per_m2": 0.03, "electron_barrier_eV": 0.05, "hole_barrier_eV": 0.05, "interface_dipole_eV": 0.03, "shortest_distance_across_A": 0.03}, "definitions": {"electron_barrier_eV": "The substrate's conduction edge less the Fermi level.", "hole_barrier_eV": "The Fermi level less the substrate's valence edge.", "work_of_separation_J_per_m2": "The energy to part the interface into two relaxed slabs, with the film still strained.", "shortest_distance_across_A": "The shortest distance between an atom of the substrate and one of the film.", "interface_dipole_eV": "How far joining raises the film's levels against the substrate's, from where a common vacuum level puts them.", "standard_errors": "Rough allowances for tied endings, a field in a slab, charge in r²SCAN's bands or a semimetal's gap on the k-mesh. They aren't statistical, and leave out the method's own error."}, "search": ["the learned potential PET-MAD, with D3's dispersion, relaxed 48 placings of 3 pairs of endings, and has a work of separation of 3.51 J/m² for this one", "Fe₂O₃ ends, before relaxing and in one cell of its face, in Fe, O₃ at 0.8 Å, Fe at 1.7 Å, Fe at 2.3 Å", "Fe₃C ends, before relaxing and in one cell of its face, in Fe₂, Fe₂ at 0.8 Å, Fe₂C₂ at 2.0 Å", "the potential has no spin, and was given Ga in place of Fe and Cr in place of Fe", "in the search, magnetic Fe₃C kept its bulk's structure throughout"], "other_endings": ["in the same DFT with Fe₃C ending in Fe₂, Fe₂C₂ at 1.2 Å, Fe₂ at 2.5 Å, which ranks 0.12 J/m² behind: electron barrier 1.01 eV, hole barrier 2.43 eV, dipole +0.54 eV and work of separation 3.23 J/m², with a bare work function of 4.08 eV for Fe₃C and Fe–O nearest across (its joined cell's furthest atom, of Fe, moved 0.30 Å; less sure, for a field in a slab)", "another pair of endings ties with the first, in this ranking or in the potential's alone, so its values could have come first"], "bonding": "shortest distance across 1.93 Å (Fe–O, the film's atom first); contacts within 1.17 times their covalent radii and 0.7 Å of both atoms' shortest: Fe–O 9.3 per nm² at 1.93–1.94 Å, Fe–Fe 4.6 per nm² at 2.44 Å", "magnetism": ["bulk Fe₂O₃ is antiferromagnetic, with 3.9 µB on Fe, which came lowest from 10 collinear starts in VASP's r²SCAN before it was relaxed, by 102 meV for each magnetic atom; longer and non-collinear orders weren't tried, and the real crystal's may differ", "in our DFT code's spheres, which differ from VASP's, its magnetic atoms nearest the interface have 3.2 µB on Fe, against 3.3 µB on Fe at the bare face; inside the slab they have 3.7 µB on Fe", "Fe₂O₃'s cells are counted as magnetic ones, and its slab's moments needn't cancel", "bulk Fe₃C is ferromagnetic, with 2.4 to 2.5 µB on Fe and 7.0 µB for each formula unit, which came lowest from 7 collinear starts in VASP's r²SCAN before it was relaxed, by 139 meV for each magnetic atom; longer and non-collinear orders weren't tried, and the real crystal's may differ", "in our DFT code's spheres, which differ from VASP's, its magnetic atoms nearest the interface have 2.8 to 2.9 µB on Fe, against 3.1 µB on Fe at the bare face; inside the slab they have 2.2 to 2.3 µB on Fe", "with spins started as in the bulk, the joined cell has 110.6 µB, and its parts 111.5"], "moments_of_the_structures_atoms_bohr_magnetons": [3.32, -0.02, -0.02, -0.02, -3.63, -3.76, 0.04, 0.04, 0.04, 3.68, 3.69, -0.0, -0.0, -0.0, -3.68, -3.69, 0.0, 0.0, 0.0, 3.69, 3.69, -0.0, -0.0, -0.0, -3.69, -3.69, 0.0, 0.0, 0.0, 3.69, 3.69, -0.0, -0.0, -0.0, -3.69, -3.69, 0.01, 0.0, 0.01, 3.68, 3.68, 0.01, 0.01, -0.01, -3.71, -3.62, -0.0, 0.0, -0.06, 3.17, 3.32, -0.02, -0.02, -0.02, -3.63, -3.76, 0.04, 0.04, 0.04, 3.68, 3.69, -0.0, -0.0, -0.0, -3.68, -3.69, 0.0, 0.0, 0.0, 3.69, 3.69, -0.0, -0.0, -0.0, -3.69, -3.69, 0.0, 0.0, 0.0, 3.69, 3.69, -0.0, -0.0, -0.0, -3.69, -3.69, 0.01, 0.0, 0.01, 3.67, 3.68, 0.0, 0.01, -0.01, -3.71, -3.62, -0.01, -0.0, -0.06, 3.17, 2.46, 2.47, -0.21, -0.21, 2.33, 2.33, 2.25, 2.24, 2.21, 2.21, -0.17, -0.17, 2.26, 2.26, 2.27, 2.27, 2.2, 2.2, -0.16, -0.17, 2.2, 2.19, 2.06, 2.13, 2.24, 2.27, -0.17, -0.17, 2.34, 2.68, 2.88, 2.92, 2.47, 2.46, -0.21, -0.21, 2.33, 2.33, 2.25, 2.25, 2.21, 2.21, -0.17, -0.17, 2.27, 2.26, 2.27, 2.27, 2.21, 2.2, -0.17, -0.17, 2.2, 2.19, 2.08, 2.02, 2.28, 2.25, -0.17, -0.17, 2.7, 2.37, 2.88, 2.83], "structure": {"cell_A": [[4.993, 0.0, 0.0], [0.0, 8.647, 0.0], [0.0, 0.0, 48.0]], "symbols": "Fe O O O Fe Fe O O O Fe Fe O O O Fe Fe O O O Fe Fe O O O Fe Fe O O O Fe Fe O O O Fe Fe O O O Fe Fe O O O Fe Fe O O O Fe Fe O O O Fe Fe O O O Fe Fe O O O Fe Fe O O O Fe Fe O O O Fe Fe O O O Fe Fe O O O Fe Fe O O O Fe Fe O O O Fe Fe O O O Fe Fe Fe C C Fe Fe Fe Fe Fe Fe C C Fe Fe Fe Fe Fe Fe C C Fe Fe Fe Fe Fe Fe C C Fe Fe Fe Fe Fe Fe C C Fe Fe Fe Fe Fe Fe C C Fe Fe Fe Fe Fe Fe C C Fe Fe Fe Fe Fe Fe C C Fe Fe Fe Fe", "substrate_atoms": 100, "positions_from_the_learned_potential_A": [[0.0, 0.0, 6.56], [3.33, 2.76, 6.68], [0.94, 1.5, 6.68], [3.22, 0.06, 6.68], [0.0, 2.88, 7.57], [2.5, 1.44, 7.92], [4.22, 1.54, 8.92], [1.54, 2.88, 8.92], [4.22, 4.22, 8.92], [2.5, 4.32, 9.78], [4.99, 2.88, 10.33], [0.77, 1.33, 11.16], [3.46, 0.0, 11.16], [3.26, 3.0, 11.16], [2.5, 1.44, 12.0], [0.0, 0.0, 12.61], [1.73, 0.11, 13.45], [4.03, 1.44, 13.45], [1.73, 2.77, 13.45], [4.99, 2.88, 14.28], [2.5, 1.44, 14.89], [0.77, 4.21, 15.73], [3.46, 2.88, 15.73], [0.77, 1.55, 15.73], [2.5, 4.32, 16.57], [0.0, 2.88, 17.18], [1.73, 3.0, 18.01], [1.53, 0.0, 18.01], [4.23, 1.33, 18.01], [2.5, 1.44, 18.85], [0.0, 0.0, 19.46], [3.26, 2.77, 20.3], [0.96, 1.44, 20.3], [3.26, 0.11, 20.3], [4.99, 2.88, 21.13], [2.5, 1.44, 21.74], [4.23, 1.55, 22.58], [1.53, 2.88, 22.58], [4.23, 4.21, 22.58], [2.5, 4.33, 23.34], [0.0, 2.87, 23.96], [0.74, 1.27, 24.81], [3.43, 0.01, 24.85], [3.3, 2.96, 24.83], [2.46, 1.43, 25.73], [4.97, 8.6, 26.14], [1.64, 0.09, 27.14], [4.08, 1.32, 27.18], [1.71, 2.78, 26.86], [0.07, 2.96, 27.66], [2.5, 4.32, 6.56], [0.83, 7.08, 6.68], [3.44, 5.82, 6.68], [0.73, 4.39, 6.68], [2.5, 7.21, 7.57], [4.99, 5.76, 7.92], [1.72, 5.87, 8.92], [4.04, 7.2, 8.92], [1.73, 8.54, 8.92], [4.99, 8.65, 9.78], [2.5, 7.21, 10.33], [3.26, 5.65, 11.16], [0.96, 4.32, 11.16], [0.77, 7.32, 11.16], [4.99, 5.76, 12.0], [2.5, 4.32, 12.61], [4.23, 4.44, 13.45], [1.53, 5.76, 13.45], [4.23, 7.09, 13.45], [2.5, 7.21, 14.28], [0.0, 5.76, 14.89], [3.26, 8.53, 15.73], [0.96, 7.21, 15.73], [3.26, 5.88, 15.73], [4.99, 8.65, 16.57], [2.5, 7.21, 17.18], [4.23, 7.32, 18.01], [4.03, 4.32, 18.01], [1.73, 5.65, 18.01], [4.99, 5.76, 18.85], [2.5, 4.32, 19.46], [0.77, 7.09, 20.3], [3.46, 5.76, 20.3], [0.77, 4.44, 20.3], [2.5, 7.21, 21.13], [0.0, 5.76, 21.74], [1.73, 5.88, 22.58], [4.03, 7.21, 22.58], [1.73, 8.53, 22.58], [0.0, 0.0, 23.36], [2.49, 7.2, 23.96], [3.24, 5.61, 24.8], [0.94, 4.34, 24.8], [0.79, 7.28, 24.86], [4.96, 5.73, 25.72], [2.5, 4.28, 26.08], [4.12, 4.49, 27.13], [1.57, 5.54, 27.2], [4.21, 7.05, 26.93], [2.51, 7.1, 27.7], [4.78, 3.31, 41.44], [2.29, 2.56, 41.44], [3.1, 8.61, 41.44], [0.61, 1.58, 41.44], [1.6, 0.4, 40.16], [4.1, 1.15, 40.16], [3.35, 3.31, 39.32], [0.86, 2.56, 39.32], [0.17, 0.4, 38.04], [2.67, 1.15, 38.04], [1.85, 3.75, 38.04], [4.35, 2.12, 38.04], [0.86, 2.56, 36.75], [3.35, 3.31, 36.75], [4.1, 1.15, 35.92], [1.6, 0.4, 35.92], [4.78, 3.31, 34.63], [2.29, 2.56, 34.63], [3.1, 8.61, 34.63], [0.61, 1.58, 34.63], [1.6, 0.4, 33.35], [4.1, 1.15, 33.35], [3.35, 3.31, 32.51], [0.86, 2.56, 32.51], [0.17, 0.4, 31.23], [2.67, 1.15, 31.23], [1.85, 3.75, 31.23], [4.35, 2.12, 31.23], [0.86, 2.56, 29.94], [3.35, 3.31, 29.94], [4.1, 1.15, 29.11], [1.6, 0.4, 29.11], [4.78, 7.64, 41.44], [2.29, 6.88, 41.44], [3.1, 4.29, 41.44], [0.61, 5.91, 41.44], [1.6, 4.72, 40.16], [4.1, 5.48, 40.16], [3.35, 7.64, 39.32], [0.86, 6.88, 39.32], [0.17, 4.72, 38.04], [2.67, 5.47, 38.04], [1.85, 8.07, 38.04], [4.35, 6.45, 38.04], [0.86, 6.88, 36.75], [3.35, 7.64, 36.75], [4.1, 5.48, 35.92], [1.6, 4.72, 35.92], [4.78, 7.64, 34.63], [2.29, 6.88, 34.63], [3.1, 4.29, 34.63], [0.61, 5.91, 34.63], [1.6, 4.72, 33.35], [4.1, 5.48, 33.35], [3.35, 7.64, 32.51], [0.86, 6.88, 32.51], [0.17, 4.72, 31.23], [2.67, 5.47, 31.23], [1.85, 8.07, 31.23], [4.35, 6.45, 31.23], [0.86, 6.88, 29.94], [3.35, 7.64, 29.94], [4.1, 5.48, 29.11], [1.6, 4.72, 29.11]], "relaxed_positions_A": [[0.0, 0.0, 6.56], [3.33, 2.76, 6.68], [0.94, 1.5, 6.68], [3.22, 0.06, 6.68], [0.0, 2.88, 7.57], [2.5, 1.44, 7.92], [4.22, 1.54, 8.92], [1.54, 2.88, 8.92], [4.22, 4.22, 8.92], [2.5, 4.32, 9.78], [4.99, 2.88, 10.33], [0.77, 1.33, 11.16], [3.46, 0.0, 11.16], [3.26, 3.0, 11.16], [2.5, 1.44, 12.0], [0.0, 0.0, 12.61], [1.73, 0.11, 13.45], [4.03, 1.44, 13.45], [1.73, 2.77, 13.45], [4.99, 2.88, 14.28], [2.5, 1.44, 14.89], [0.77, 4.21, 15.73], [3.46, 2.88, 15.73], [0.77, 1.55, 15.73], [2.5, 4.32, 16.57], [0.0, 2.88, 17.18], [1.73, 3.0, 18.01], [1.53, 0.0, 18.01], [4.23, 1.33, 18.01], [2.5, 1.44, 18.85], [0.0, 0.0, 19.46], [3.26, 2.77, 20.3], [0.96, 1.44, 20.3], [3.26, 0.11, 20.3], [4.99, 2.88, 21.13], [2.5, 1.44, 21.74], [4.23, 1.55, 22.58], [1.53, 2.88, 22.58], [4.23, 4.21, 22.58], [2.5, 4.33, 23.4], [0.01, 2.88, 24.03], [0.77, 1.32, 24.87], [3.42, 0.02, 24.88], [3.28, 2.97, 24.89], [2.48, 1.45, 25.82], [4.97, 8.62, 26.19], [1.61, 0.14, 27.22], [4.05, 1.33, 27.26], [1.73, 2.8, 27.09], [0.05, 2.89, 27.81], [2.5, 4.32, 6.56], [0.83, 7.08, 6.68], [3.44, 5.82, 6.68], [0.73, 4.39, 6.68], [2.5, 7.21, 7.57], [4.99, 5.76, 7.92], [1.72, 5.87, 8.92], [4.04, 7.2, 8.92], [1.73, 8.54, 8.92], [4.99, 8.65, 9.78], [2.5, 7.21, 10.33], [3.26, 5.65, 11.16], [0.96, 4.32, 11.16], [0.77, 7.32, 11.16], [4.99, 5.76, 12.0], [2.5, 4.32, 12.61], [4.23, 4.44, 13.45], [1.53, 5.76, 13.45], [4.23, 7.09, 13.45], [2.5, 7.21, 14.28], [0.0, 5.76, 14.89], [3.26, 8.53, 15.73], [0.96, 7.21, 15.73], [3.26, 5.88, 15.73], [4.99, 8.65, 16.57], [2.5, 7.21, 17.18], [4.23, 7.32, 18.01], [4.03, 4.32, 18.01], [1.73, 5.65, 18.01], [4.99, 5.76, 18.85], [2.5, 4.32, 19.46], [0.77, 7.09, 20.3], [3.46, 5.76, 20.3], [0.77, 4.44, 20.3], [2.5, 7.21, 21.13], [0.0, 5.76, 21.74], [1.73, 5.88, 22.58], [4.03, 7.21, 22.58], [1.73, 8.53, 22.58], [0.0, 0.01, 23.39], [2.5, 7.2, 24.03], [3.27, 5.65, 24.87], [0.93, 4.34, 24.88], [0.78, 7.28, 24.89], [4.98, 5.77, 25.83], [2.49, 4.3, 26.21], [4.14, 4.46, 27.24], [1.58, 5.66, 27.28], [4.22, 7.12, 27.09], [2.55, 7.25, 27.82], [4.46, 3.38, 41.64], [1.97, 2.62, 41.64], [2.78, 8.67, 41.64], [0.29, 1.65, 41.64], [1.29, 0.46, 40.35], [3.78, 1.22, 40.35], [3.03, 3.38, 39.52], [0.54, 2.62, 39.52], [-0.15, 0.46, 38.23], [2.35, 1.21, 38.23], [1.53, 3.81, 38.23], [4.03, 2.19, 38.23], [0.54, 2.62, 36.95], [3.03, 3.38, 36.95], [3.78, 1.22, 36.11], [1.29, 0.46, 36.11], [4.46, 3.38, 34.83], [1.97, 2.62, 34.83], [2.78, 8.67, 34.83], [0.29, 1.65, 34.83], [1.28, 0.48, 33.57], [3.77, 1.2, 33.57], [3.03, 3.37, 32.7], [0.54, 2.64, 32.73], [-0.14, 0.48, 31.38], [2.35, 1.17, 31.34], [1.54, 3.78, 31.53], [4.03, 2.19, 31.58], [0.45, 2.76, 30.21], [2.96, 3.17, 30.09], [3.97, 0.85, 29.12], [1.49, 0.79, 29.04], [4.46, 7.7, 41.64], [1.97, 6.95, 41.64], [2.78, 4.35, 41.64], [0.29, 5.97, 41.64], [1.29, 4.78, 40.35], [3.78, 5.54, 40.35], [3.03, 7.7, 39.52], [0.54, 6.94, 39.52], [-0.15, 4.79, 38.23], [2.35, 5.54, 38.23], [1.53, 8.13, 38.23], [4.03, 6.51, 38.23], [0.54, 6.94, 36.95], [3.03, 7.7, 36.95], [3.78, 5.54, 36.11], [1.29, 4.78, 36.11], [4.46, 7.7, 34.83], [1.97, 6.95, 34.83], [2.78, 4.35, 34.83], [0.29, 5.97, 34.83], [1.29, 4.82, 33.57], [3.79, 5.5, 33.57], [3.04, 7.7, 32.74], [0.55, 6.94, 32.72], [-0.12, 4.84, 31.32], [2.39, 5.49, 31.36], [1.53, 8.11, 31.59], [4.04, 6.55, 31.59], [0.45, 7.15, 30.08], [2.95, 7.51, 30.21], [4.02, 5.14, 29.06], [1.51, 5.14, 29.13]], "largest_force_eV_per_A": 0.058}, "notes_on_the_results": {"warnings": ["The slab of Fe₂O₃ carries a field, by which its levels are put 0.18 eV lower at the interface than in its middle. The values are less sure for that."]}, "run_times": ["structure search with the learned potential PET-MAD and D3 (164 atoms): 452 s on 16 vCPUs (Intel Xeon).", "r²SCAN+rVV10 potentials and edges of a bulk crystal in our DFT code (10 atoms): 8 s on 16 vCPUs (AMD EPYC).", "HSE06 band edges of a bulk crystal in our DFT code (10 atoms): 16 s on 16 vCPUs (AMD EPYC).", "r²SCAN+rVV10 relaxation of a slab in our DFT code, 7 runs (64 to 164 atoms): 162 to 4,177 s each on 16 vCPUs (AMD EPYC).", "r²SCAN+rVV10 single point of a slab in our DFT code, 2 runs (164 atoms): 711 to 886 s each on 60 vCPUs (AMD EPYC, Intel Xeon).", "r²SCAN+rVV10 single point of a slab in our DFT code, 3 runs (64 to 100 atoms): 89 to 247 s each on 16 vCPUs (AMD EPYC, Intel Xeon)."]}